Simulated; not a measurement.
{"series": "Wet etching by ClO⁻, as an oxidant, with 3 further water molecules: Si–H, with F or SiH₃ on the centre", "what_changes": "the number of SiH₃ groups on the centre", "about": "These values are gathered from the members' own records, and the series may have further members that aren't given here. A pair of members is compared in the methods that have both. The methods disagree on it if two put it in opposite orders, each by more than any stated margin, and it's otherwise too close to tell if one is within that margin. Signs are counted likewise. A percentage is null where the mean size is within the margin. Agreement between methods doesn't show that they're right.", "quantities": [{"quantity": "the free-energy barrier at 25 °C, in kJ/mol, as the largest rise from the separate reactants, their complex or an intermediate", "methods_and_checks": ["Each cluster is a free molecule, whose name gives the bond that breaks after a dash, or as atoms 1 and 2 of its SMILES, and one step's rate isn't a film's etch rate. The functionals' values are def2-TZVPD single points by PySCF 2.15.1, in SMD water unless another continuum is named, on B3LYP-D4's structures, which a learned potential proposed, and with B3LYP-D4's vibrations. Any CCSD(T) is Psi4 1.11's DLPNO, with MP2's correction to the basis limit and ωB97M-V's solvation. The separate reactants are the cluster alone, and the etchant with its waters, each at 1 mol/L but for water, which is pure. Every method's barrier is along the path whose top is the lowest found by ωB97M-V, though it may start from a minimum beside that path, and every method's highest free energy is on that same path, which needn't be the lowest by the other methods. These calculations missed their check against measurements. ωB97M-V's barriers are 13 kJ/mol (17%) off on average for molecules in water, and order 49 of 53 clearly different pairs rightly, but its differences are about as far off as the measured ones are large. Against films' etch rates it's 27 kJ/mol (30%) off for Si, Ge and their compounds, and 44 (54%) too low for metals' oxides. It orders only 24 of 35 clear pairs of films rightly, and wrongly makes nitride faster than silica in dilute HF, and Ge slower than Si in H₂O₂.", "The products' complex is the lowest oxidised form that was found, which may lie further steps beyond the last saddle.", "The search sought only the transfer of the oxidant's O, and not of its Cl, which may be much faster."], "members": [{"member": "SiF₃–H", "note": "Oxidation in several steps.", "ωB97M-V": 67.5, "r²SCAN-D4": 28.3, "LC-ωPBE-D3(BJ)": 90.9, "ωB97M-V in C-PCM": 67.4}, {"member": "Si(SiH₃)F₂–H", "note": "Oxidation in several steps.", "ωB97M-V": 56.8, "PBE0-D3(BJ)": 48.8, "r²SCAN-D4": 46.7, "LC-ωPBE-D3(BJ)": 74.6, "CCSD(T)": 45.9, "ωB97M-V in C-PCM": 56.1}, {"member": "Si(SiH₃)₂F–H", "note": "Oxidation in several steps.", "ωB97M-V": 58.7, "PBE0-D3(BJ)": 40.6, "r²SCAN-D4": 36.6, "LC-ωPBE-D3(BJ)": 77.2, "CCSD(T)": 49.2, "ωB97M-V in C-PCM": 57.4}, {"member": "Si(SiH₃)₃–H", "note": "Oxidation in several steps.", "ωB97M-V": 98.1, "PBE0-D3(BJ)": 78.4, "LC-ωPBE-D3(BJ)": 124.6, "CCSD(T)": 92.5, "ωB97M-V in C-PCM": 96.7}]}, {"quantity": "the path's highest free energy above the separate reactants at 25 °C, in kJ/mol", "methods_and_checks": ["Each cluster is a free molecule, whose name gives the bond that breaks after a dash, or as atoms 1 and 2 of its SMILES, and one step's rate isn't a film's etch rate. The functionals' values are def2-TZVPD single points by PySCF 2.15.1, in SMD water unless another continuum is named, on B3LYP-D4's structures, which a learned potential proposed, and with B3LYP-D4's vibrations. Any CCSD(T) is Psi4 1.11's DLPNO, with MP2's correction to the basis limit and ωB97M-V's solvation. The separate reactants are the cluster alone, and the etchant with its waters, each at 1 mol/L but for water, which is pure. Every method's barrier is along the path whose top is the lowest found by ωB97M-V, though it may start from a minimum beside that path, and every method's highest free energy is on that same path, which needn't be the lowest by the other methods. These calculations missed their check against measurements. ωB97M-V's barriers are 13 kJ/mol (17%) off on average for molecules in water, and order 49 of 53 clearly different pairs rightly, but its differences are about as far off as the measured ones are large. Against films' etch rates it's 27 kJ/mol (30%) off for Si, Ge and their compounds, and 44 (54%) too low for metals' oxides. It orders only 24 of 35 clear pairs of films rightly, and wrongly makes nitride faster than silica in dilute HF, and Ge slower than Si in H₂O₂.", "The products' complex is the lowest oxidised form that was found, which may lie further steps beyond the last saddle.", "The search sought only the transfer of the oxidant's O, and not of its Cl, which may be much faster."], "members": [{"member": "SiF₃–H", "ωB97M-V": 38.0, "PBE0-D3(BJ)": 31.9, "r²SCAN-D4": 28.3, "LC-ωPBE-D3(BJ)": 62.0, "ωB97M-V in C-PCM": 32.3}, {"member": "Si(SiH₃)F₂–H", "ωB97M-V": 40.2, "PBE0-D3(BJ)": 39.5, "r²SCAN-D4": 33.9, "LC-ωPBE-D3(BJ)": 62.9, "CCSD(T)": 41.5, "ωB97M-V in C-PCM": 36.8}, {"member": "Si(SiH₃)₂F–H", "ωB97M-V": 54.2, "PBE0-D3(BJ)": 40.6, "r²SCAN-D4": 36.6, "LC-ωPBE-D3(BJ)": 77.2, "CCSD(T)": 49.2, "ωB97M-V in C-PCM": 51.0}, {"member": "Si(SiH₃)₃–H", "ωB97M-V": 98.1, "PBE0-D3(BJ)": 78.4, "LC-ωPBE-D3(BJ)": 124.6, "CCSD(T)": 92.5, "ωB97M-V in C-PCM": 96.7}]}]}